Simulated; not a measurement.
{"series": "The (001) films of PtSi (MnP type) with both faces ending in Si that, as cut, lies 0.66 Å above the next layer, of Pt", "what_changes": "the thickness", "about": "These values are gathered from the members' own records, and the series may have further members that aren't given here. A pair of members is compared in the methods that have both. The methods disagree on it if two put it in opposite orders, each by more than any stated margin, and it's otherwise too close to tell if one is within that margin. Signs are counted likewise. A percentage is null where the mean size is within the margin. Agreement between methods doesn't show that they're right.", "quantities": [{"quantity": "the ballistic conductance per area along [010], in 1/(fΩ m²)", "methods_and_checks": ["Plane-wave DFT in VASP, for perfect, free-standing cuts through the crystal, relaxed in r²SCAN in their shortest repeat, and scaled to each other method's lattice. PBEsol+SOC has spin–orbit coupling. Sizes are nominal. The ballistic conductance counts the open channels at 300 K, and isn't a resistivity. It hasn't been checked against measurements."], "members": [{"member": "0.60 nm, of Pt4Si4", "r²SCAN": 0.907, "PBEsol": 0.913, "RPBE": 0.882, "PBEsol+SOC": 0.912}, {"member": "1.19 nm, of Pt8Si8", "r²SCAN": 0.465, "PBEsol": 0.472, "RPBE": 0.467, "PBEsol+SOC": 0.465}, {"member": "1.79 nm, of Pt12Si12", "r²SCAN": 0.444, "PBEsol": 0.448, "RPBE": 0.435, "PBEsol+SOC": 0.439}], "agreement": {"margin": 0.01, "all methods": {"on_each_member's_sign": {"agree": 3, "disagree": 0}, "on_each_pair's_order": {"agree": 3, "disagree": 0}}, "PBEsol against r²SCAN": {"on_each_member's_sign": {"agree": 3, "disagree": 0}, "on_each_pair's_order": {"agree": 3, "disagree": 0}, "mean_difference": 0.00567, "mean_absolute_difference_as_percent_of_the_mean_size": 0.9, "mean_absolute_difference_in_changes_between_members_as_percent_of_their_mean_size": 0.6}, "RPBE against r²SCAN": {"on_each_member's_sign": {"agree": 3, "disagree": 0}, "on_each_pair's_order": {"agree": 3, "disagree": 0}, "mean_difference": -0.0107, "mean_absolute_difference_as_percent_of_the_mean_size": 2.0, "mean_absolute_difference_in_changes_between_members_as_percent_of_their_mean_size": 5.8}, "PBEsol+SOC against r²SCAN": {"on_each_member's_sign": {"agree": 3, "disagree": 0}, "on_each_pair's_order": {"agree": 3, "disagree": 0}, "mean_difference": 0.0, "mean_absolute_difference_as_percent_of_the_mean_size": 0.6, "mean_absolute_difference_in_changes_between_members_as_percent_of_their_mean_size": 2.2}}}, {"quantity": "the ballistic conductance per area along [100], in 1/(fΩ m²)", "methods_and_checks": ["Plane-wave DFT in VASP, for perfect, free-standing cuts through the crystal, relaxed in r²SCAN in their shortest repeat, and scaled to each other method's lattice. PBEsol+SOC has spin–orbit coupling. Sizes are nominal. The ballistic conductance counts the open channels at 300 K, and isn't a resistivity. It hasn't been checked against measurements."], "members": [{"member": "0.60 nm, of Pt4Si4", "r²SCAN": 0.453, "PBEsol": 0.454, "RPBE": 0.438, "PBEsol+SOC": 0.429}, {"member": "1.19 nm, of Pt8Si8", "r²SCAN": 0.271, "PBEsol": 0.276, "RPBE": 0.271, "PBEsol+SOC": 0.277}, {"member": "1.79 nm, of Pt12Si12", "r²SCAN": 0.345, "PBEsol": 0.346, "RPBE": 0.341, "PBEsol+SOC": 0.344}], "agreement": {"margin": 0.01, "all methods": {"on_each_member's_sign": {"agree": 3, "disagree": 0}, "on_each_pair's_order": {"agree": 3, "disagree": 0}}, "PBEsol against r²SCAN": {"on_each_member's_sign": {"agree": 3, "disagree": 0}, "on_each_pair's_order": {"agree": 3, "disagree": 0}, "mean_difference": 0.00233, "mean_absolute_difference_as_percent_of_the_mean_size": 0.7, "mean_absolute_difference_in_changes_between_members_as_percent_of_their_mean_size": 2.2}, "RPBE against r²SCAN": {"on_each_member's_sign": {"agree": 3, "disagree": 0}, "on_each_pair's_order": {"agree": 3, "disagree": 0}, "mean_difference": -0.00633, "mean_absolute_difference_as_percent_of_the_mean_size": 1.8, "mean_absolute_difference_in_changes_between_members_as_percent_of_their_mean_size": 8.2}, "PBEsol+SOC against r²SCAN": {"on_each_member's_sign": {"agree": 3, "disagree": 0}, "on_each_pair's_order": {"agree": 3, "disagree": 0}, "mean_difference": -0.00633, "mean_absolute_difference_as_percent_of_the_mean_size": 2.9, "mean_absolute_difference_in_changes_between_members_as_percent_of_their_mean_size": 16.5}}}, {"quantity": "the excess energy over the bulk and any surplus element, for the nominal surface, as a mean of both faces, in J/m²", "methods_and_checks": ["Plane-wave DFT in VASP, for perfect, free-standing cuts through the crystal, relaxed in r²SCAN in their shortest repeat, and scaled to each other method's lattice. PBEsol+SOC has spin–orbit coupling. Sizes are nominal. The ballistic conductance counts the open channels at 300 K, and isn't a resistivity. It hasn't been checked against measurements."], "members": [{"member": "0.60 nm, of Pt4Si4", "r²SCAN": 1.57, "PBEsol": 1.7, "RPBE": 1.23}, {"member": "1.19 nm, of Pt8Si8", "r²SCAN": 1.59, "PBEsol": 1.72, "RPBE": 1.26}, {"member": "1.79 nm, of Pt12Si12", "r²SCAN": 1.58, "PBEsol": 1.71, "RPBE": 1.25}], "agreement": {"margin": 0.03, "all methods": {"on_each_member's_sign": {"agree": 3, "disagree": 0}, "on_each_pair's_order": {"agree": 0, "disagree": 0, "too_close_to_tell": 3}}, "PBEsol against r²SCAN": {"on_each_member's_sign": {"agree": 3, "disagree": 0}, "on_each_pair's_order": {"agree": 0, "disagree": 0, "too_close_to_tell": 3}, "mean_difference": 0.13, "mean_absolute_difference_as_percent_of_the_mean_size": 8.2, "mean_absolute_difference_in_changes_between_members_as_percent_of_their_mean_size": null}, "RPBE against r²SCAN": {"on_each_member's_sign": {"agree": 3, "disagree": 0}, "on_each_pair's_order": {"agree": 0, "disagree": 0, "too_close_to_tell": 3}, "mean_difference": -0.333, "mean_absolute_difference_as_percent_of_the_mean_size": 21.1, "mean_absolute_difference_in_changes_between_members_as_percent_of_their_mean_size": null}}}]}